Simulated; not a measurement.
{"formula": "Rb4RaCl6", "space_group": "Cmcm", "property": "Bader charges", "method": {"name": "r²SCAN+rVV10, with Bader's analysis of the density", "program": "our DFT code", "known_error": "In our tests on over 100 crystals, our DFT code's and VASP's mean charges of an element differed by 0.01 e in the median, and by about 0.3 e at most, in perchlorates, where our DFT code's match a calculation with all the electrons."}, "notes": ["A Bader charge is not an oxidation state: in a salt it's usually smaller, and in an alloy it also counts how the atoms share the space.", "Our own script averages the atoms' charges, and gives any maximum of the density on a bond between two like atoms of a non-metal or metalloid to those atoms.", "The values leave out spin–orbit coupling.", "The remaining notes are on the crystal's structure and ground state.", "Nearly all the compounds of Ra from which the hull is built are copies of like elements' compounds, so a missing competing phase is likelier than usual.", "The gap of a halide in r²SCAN+rVV10 is typically 25 to 35% too narrow, by our tests."], "structure": {"cell": {"a": 4.527, "b": 15.322, "c": 22.156}, "sites": [["Rb", "8f", 0, 0.0868, 0.1326], ["Rb", "8f", 0, 0.3571, 0.039], ["Ra", "4c", 0, 0.8368, 0.25], ["Cl", "4a", 0, 0, 0], ["Cl", "4c", 0, 0.1979, 0.25], ["Cl", "8f", 0, 0.2664, 0.5996], ["Cl", "8f", 0, 0.4396, 0.1701]], "relaxed_in": "r²SCAN+rVV10", "starting_structure": "a guess, made by putting other elements into another crystal's structure, with its cell estimated from like compounds, by learned potentials and a fit to DFT's volumes"}, "values": {"mean_charges_e": {"Rb": 0.85, "Ra": 1.65, "Cl": -0.84}, "mean_basin_volumes_Å3": {"Rb": 28.5, "Ra": 31.8, "Cl": 38.1}}, "ground_state": {"method": "r²SCAN+rVV10", "program": "our DFT code", "energy_above_hull_meV_per_atom": 45, "magnetic_order": "none"}, "notes_on_the_results": {"notes": ["The basins leave out 3% of the cell, where the density is under 0.001 electrons per bohr³."]}, "run_times": {"this_property": ["Our DFT code, r²SCAN+rVV10 single point with Bader charges (22 atoms, 54 k-points): 32 s on 16 vCPUs (Intel Xeon)."]}}